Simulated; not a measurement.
{"series": "The 180° wall on (10-10), the zigzag inversion boundary IDB*, in AlN, on its own relaxed lattice, with a defect at (0.333, 0.667, 0) and (−0.333, 0.333, 0) of the non-polar parent's cell, in a supercell of 216 sites", "what_changes": "the defect", "about": "These values are gathered from the members' own records, and the series may have further members that aren't given here. A pair of members is compared in the methods that have both. The methods disagree on it if two put it in opposite orders, each by more than any stated margin, and it's otherwise too close to tell if one is within that margin. Signs are counted likewise. A percentage is null where the mean size is within the margin. Agreement between methods doesn't show that they're right.", "quantities": [{"quantity": "the defect's binding energy to the wall, in eV", "methods_and_checks": ["Plane-wave PAW DFT at 0 K in the DFT code. The structures are r²SCAN+rVV10's, and the other methods are single points on those, scaled to their own lattices. No measured binding energy was found. In cells of 1.5 to 2.25 times the area, those of 54 cases in wurtzites changed on average by 7% of their mean size (one more took another form), three in PbTiO₃ by 27% and nine in HfO₂ by 23%."], "members": [{"member": "B in place of Al paired with O in place of N, with a charge of +1", "r²SCAN+rVV10": 0.351, "r²SCAN": 0.356, "PBEsol": 0.341, "LDA": 0.344, "HSE06": 0.366}, {"member": "Mg in place of Al paired with O in place of N, neutral", "r²SCAN+rVV10": 0.208, "r²SCAN": 0.204, "PBEsol": 0.203, "LDA": 0.21, "HSE06": 0.209}, {"member": "Mg in place of Al paired with a vacancy of N, with a charge of +2", "r²SCAN+rVV10": 0.594, "r²SCAN": 0.576, "PBEsol": 0.565, "LDA": 0.584, "HSE06": 0.576}, {"member": "Sc in place of Al paired with O in place of N, with a charge of +1", "r²SCAN+rVV10": 0.206, "r²SCAN": 0.199, "PBEsol": 0.206, "LDA": 0.216, "HSE06": 0.207}, {"member": "Sc in place of Al paired with a vacancy of N, with a charge of +1", "r²SCAN+rVV10": 0.313, "r²SCAN": 0.302, "PBEsol": 0.3, "LDA": 0.312, "HSE06": 0.311}, {"member": "Si in place of Al paired with C in place of N, neutral", "r²SCAN+rVV10": 0.054, "r²SCAN": 0.054, "PBEsol": 0.055, "LDA": 0.055, "HSE06": 0.057}, {"member": "Y in place of Al paired with O in place of N, with a charge of +1", "r²SCAN+rVV10": 0.202, "r²SCAN": 0.192, "PBEsol": 0.209, "LDA": 0.217, "HSE06": 0.208}, {"member": "a vacancy of Al paired with O in place of N, with a charge of −2", "r²SCAN+rVV10": 0.637, "r²SCAN": 0.62, "PBEsol": 0.624, "LDA": 0.646, "HSE06": 0.634}], "agreement": {"margin": 0.02, "all methods": {"on_each_member's_sign": {"agree": 8, "disagree": 0}, "on_each_pair's_order": {"agree": 25, "disagree": 0, "too_close_to_tell": 3}}, "r²SCAN against r²SCAN+rVV10": {"on_each_member's_sign": {"agree": 8, "disagree": 0}, "on_each_pair's_order": {"agree": 25, "disagree": 0, "too_close_to_tell": 3}, "mean_difference": -0.00775, "mean_absolute_difference_as_percent_of_the_mean_size": 2.8, "mean_absolute_difference_in_changes_between_members_as_percent_of_their_mean_size": 4.1}, "PBEsol against r²SCAN+rVV10": {"on_each_member's_sign": {"agree": 8, "disagree": 0}, "on_each_pair's_order": {"agree": 25, "disagree": 0, "too_close_to_tell": 3}, "mean_difference": -0.00775, "mean_absolute_difference_as_percent_of_the_mean_size": 3.0, "mean_absolute_difference_in_changes_between_members_as_percent_of_their_mean_size": 5.6}, "LDA against r²SCAN+rVV10": {"on_each_member's_sign": {"agree": 8, "disagree": 0}, "on_each_pair's_order": {"agree": 25, "disagree": 0, "too_close_to_tell": 3}, "mean_difference": 0.00237, "mean_absolute_difference_as_percent_of_the_mean_size": 2.1, "mean_absolute_difference_in_changes_between_members_as_percent_of_their_mean_size": 4.4}, "HSE06 against r²SCAN+rVV10": {"on_each_member's_sign": {"agree": 8, "disagree": 0}, "on_each_pair's_order": {"agree": 25, "disagree": 0, "too_close_to_tell": 3}, "mean_difference": 0.000375, "mean_absolute_difference_as_percent_of_the_mean_size": 1.9, "mean_absolute_difference_in_changes_between_members_as_percent_of_their_mean_size": 4.4}}}, {"quantity": "the highest climb to pass the defect, in the harder direction, less the clean wall's barrier, in eV", "methods_and_checks": ["Plane-wave PAW DFT at 0 K in the DFT code. The structures are r²SCAN+rVV10's, and the other methods are single points on those, scaled to their own lattices. These barriers are for a periodic cell, and none has been checked against a measurement. In AlN eight defects' effects on one changed by 100% of their mean size, on average, in a cell of twice the area. The wall was held flat, so that all the rows of atoms in one plane reverse together. A wall that moves row by row meets lower barriers."], "members": [{"member": "B in place of Al paired with O in place of N, with a charge of +1", "r²SCAN+rVV10": 0.506, "r²SCAN": 0.476, "PBEsol": 0.608, "LDA": 0.658, "HSE06": 0.584}, {"member": "Mg in place of Al paired with O in place of N, neutral", "r²SCAN+rVV10": 0.23, "r²SCAN": 0.238, "PBEsol": 0.23, "LDA": 0.212, "HSE06": 0.243}, {"member": "Mg in place of Al paired with a vacancy of N, with a charge of +2", "r²SCAN+rVV10": 0.877, "r²SCAN": 0.89, "PBEsol": 0.816, "LDA": 0.821, "HSE06": 0.91}, {"member": "Sc in place of Al paired with O in place of N, with a charge of +1", "r²SCAN+rVV10": 0.243, "r²SCAN": 0.234, "PBEsol": 0.237, "LDA": 0.249, "HSE06": 0.238}, {"member": "Sc in place of Al paired with a vacancy of N, with a charge of +1", "r²SCAN+rVV10": 0.351, "r²SCAN": 0.34, "PBEsol": 0.332, "LDA": 0.345, "HSE06": 0.344}, {"member": "Si in place of Al paired with C in place of N, neutral", "r²SCAN+rVV10": 0.359, "r²SCAN": 0.36, "PBEsol": 0.363, "LDA": 0.367, "HSE06": 0.407}, {"member": "Y in place of Al paired with O in place of N, with a charge of +1", "r²SCAN+rVV10": 0.279, "r²SCAN": 0.282, "PBEsol": 0.24, "LDA": 0.249, "HSE06": 0.281}, {"member": "a vacancy of Al paired with O in place of N, with a charge of −2", "r²SCAN+rVV10": 0.871, "r²SCAN": 0.855, "PBEsol": 0.834, "LDA": 0.87, "HSE06": 0.862}], "agreement": {"margin": 0.02, "all methods": {"on_each_member's_sign": {"agree": 8, "disagree": 0}, "on_each_pair's_order": {"agree": 23, "disagree": 1, "too_close_to_tell": 4}}, "r²SCAN against r²SCAN+rVV10": {"on_each_member's_sign": {"agree": 8, "disagree": 0}, "on_each_pair's_order": {"agree": 25, "disagree": 0, "too_close_to_tell": 3}, "mean_difference": -0.00513, "mean_absolute_difference_as_percent_of_the_mean_size": 2.4, "mean_absolute_difference_in_changes_between_members_as_percent_of_their_mean_size": 5.7}, "PBEsol against r²SCAN+rVV10": {"on_each_member's_sign": {"agree": 8, "disagree": 0}, "on_each_pair's_order": {"agree": 23, "disagree": 0, "too_close_to_tell": 5}, "mean_difference": -0.007, "mean_absolute_difference_as_percent_of_the_mean_size": 7.2, "mean_absolute_difference_in_changes_between_members_as_percent_of_their_mean_size": 17.7}, "LDA against r²SCAN+rVV10": {"on_each_member's_sign": {"agree": 8, "disagree": 0}, "on_each_pair's_order": {"agree": 24, "disagree": 0, "too_close_to_tell": 4}, "mean_difference": 0.00687, "mean_absolute_difference_as_percent_of_the_mean_size": 7.5, "mean_absolute_difference_in_changes_between_members_as_percent_of_their_mean_size": 20.6}, "HSE06 against r²SCAN+rVV10": {"on_each_member's_sign": {"agree": 8, "disagree": 0}, "on_each_pair's_order": {"agree": 25, "disagree": 0, "too_close_to_tell": 3}, "mean_difference": 0.0191, "mean_absolute_difference_as_percent_of_the_mean_size": 5.2, "mean_absolute_difference_in_changes_between_members_as_percent_of_their_mean_size": 12.1}}}]}